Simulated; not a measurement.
{"interface": "coincidence interface of B20 CoSi(001) with Ti-terminated TiN(111)", "series": ["Clean interfaces of B20 CoSi(001) with liners and caps", "Clean interfaces of conductors with Ti-terminated TiN(111)"], "method": "Plane-wave PAW r²SCAN in our DFT code, at 0 K, with a smooth cutoff centred on 510 eV. The cell is a superlattice of 249 atoms and 115 Å², with no vacuum. The wire, CoSi, has its own lattice, and its partner is strained to fit. The atoms and the period were relaxed with 3×2 k-points in the plane and 0.25 eV of Gaussian smearing. The works are from single points with 5×3 k-points and 0.2 eV, extrapolated to no smearing, each with a search for lower electronic states, magnetic ones included. The superlattice's k-points are staggered along z on purpose, for which our DFT code can warn of an asymmetric mesh. A parted cell has 13 Å of vacuum and a dipole correction, and was shaken and relaxed, with the atoms at the superlattice's second interface held. No reconstruction of a bare face was searched for. r²SCAN+rVV10, PBEsol and RPBE are single points on those structures, scaled to their own volumes of CoSi.", "search": "The learned potentials PET-MAD-XS and PET-MAD proposed forms of a slab, in three independent searches. They made 96 relaxations and 160 short anneals, over translations of one crystal and over the number of CoSi formula units at the interface. DFT's low forms then had 8 anneals of 20 ps on another learned potential. The orientation and the partner's termination were chosen, and not searched. The interface was kept sharp, so mixing and reaction weren't tried. The wire's termination was chosen too, and it kept its formula, though a real interface may be richer in one of its elements. r²SCAN relaxed 5 of the forms. The lowest (on the finer mesh, where several were close), or a more symmetric one within 0.03 eV of it, was closed into the superlattice, whose second interface is as cut. That was relaxed again when shaken. Nothing there was over 0.05 eV lower.", "known_errors": "On the same structures of nine interfaces with small repeats and no magnetic metal, two of them with compound wires, VASP's r²SCAN (with rVV10 for one), on other k-points, gave works of separation within 0.05 J/m², and within 1.4%, of our DFT code's. In 12 interfaces with elemental wires that were drawn at random, and in five on SiO2, further anneals of twice the length, from another seed, found no form over 0.05 eV lower. No conductor's thickness was tested. A real liner is often amorphous, off its formula, oxidised or mixed with the wire, and a small cell has no widely spaced misfit dislocations.", "lab_check": "This sort missed its lab check, of works of adhesion. Differences between pairs were off by 1.35 J/m², or 143% of their measured size. Ours was the weakest of the one to three interfaces that we calculated for a pair. Those are at 0 K, and their bare faces can be far more reactive than real ones, while most measurements were made hot.", "doubts": ["Some of these results are doubtful; see the notes after them."], "works": {"about": "The work of adhesion parts the two materials, and leaves a perfect face of CoSi. It's also the work of separation. The last work parts the wire itself, and leaves its 24 nearest atoms in the cell on the partner, in the nearest minimum.", "work_of_adhesion_J_m2": {"r²SCAN": 3.92, "r²SCAN+rVV10": 4.46, "PBEsol": 4.26, "RPBE": 3.46}, "work_of_parting_within_the_wire_J_m2": {"r²SCAN": 3.14, "r²SCAN+rVV10": 3.73, "PBEsol": 3.63, "RPBE": 2.67}, "weaker_cut_by_the_works_of_separation_and_of_parting": {"within the wire": ["r²SCAN", "r²SCAN+rVV10", "PBEsol", "RPBE"]}}, "r²SCAN": {"surface_cells_of_wire_and_partner": [6, 15], "angle_between_their_shortest_lattice_vectors_deg": 0.0, "wire_strain_percent": 0, "partner_principal_strains_percent": [1.5, -2.4], "wire_thickness_A": 13.7, "partner_thickness_A": 9.4, "wire_atoms_in_a_full_layer": 24, "wire_atoms_added_at_the_interface": 0, "wires_outer_layers": [{"atoms": 24, "spacing_from_the_partners_first_layer_A": 2.4}], "pairs_across_the_interface": {"Co-N": {"shortest_A": 3.25}, "Co-Ti": {"shortest_A": 2.31, "within_3.43_A": {"pairs_per_nm2": 25.2, "mean_A": 2.88}}, "Si-N": {"shortest_A": 3.25}, "Si-Ti": {"shortest_A": 2.39, "within_3.25_A": {"pairs_per_nm2": 22.6, "mean_A": 2.79}}}, "layers": {"the wire's first layer": {"Co": {"atoms": 12, "bader_charge_e": -0.75, "hirshfeld_moment_muB": 0.0, "mean_size_of_those_moments_muB": 0.27, "range_of_heights_A": 1.16}, "Si": {"atoms": 12, "bader_charge_e": 0.11, "hirshfeld_moment_muB": 0.0, "range_of_heights_A": 0.91}}, "the partner's first layer": {"Ti": {"atoms": 15, "bader_charge_e": 1.44, "hirshfeld_moment_muB": 0.0, "range_of_heights_A": 0.29}}, "the wire's middle": {"Co": {"atoms": 24, "bader_charge_e": -0.52, "hirshfeld_moment_muB": 0.0}, "Si": {"atoms": 24, "bader_charge_e": 0.53, "hirshfeld_moment_muB": 0.0}}, "the partner's middle": {"N": {"atoms": 15, "bader_charge_e": -1.81, "hirshfeld_moment_muB": 0.0}, "Ti": {"atoms": 30, "bader_charge_e": 1.82, "hirshfeld_moment_muB": 0.0}}}, "work_functions_of_the_bare_faces_eV": {"wire": 4.64, "partner, as strained": 4.54}, "sum_of_the_sizes_of_the_atoms_moments_muB": {"joined": 15.1, "parted between the materials": 36.8, "parted within the wire": 28.4}, "with_more_or_fewer_of_the_wires_atoms": {"about": "These are on the relaxations' mesh, with atoms taken from or given to bulk CoSi. The search's slabs have only about 8 Å of the wire, with a free face, and could slide and rebuild.", "lowest_slab_found_by_atoms_added_eV": {"-2": 0.91, "0": 0.0, "+2": 2.94}}}, "structure": {"about": "The superlattice's repeat, relaxed in r²SCAN, in Å. The interface is at z = 11.53, with the wire below it, and x is the wire's [100].", "cell": [[8.764, 0.0, 0.0], [-4.382, 13.147, 0.0], [-0.73, 0.115, 23.059]], "atoms": ["Co 3.333 5.260 0.805", "Co -1.031 5.253 0.847", "Co 3.310 0.837 0.855", "Si -0.129 3.103 0.880", "Si 4.189 3.125 0.890", "Si 4.249 7.517 0.934", "Co 7.762 0.878 0.945", "Si -0.157 7.497 0.950", "Co -1.061 9.614 0.976", "Co 3.351 9.650 1.016", "Si 4.254 11.869 1.024", "Si -0.194 11.886 1.054", "Si 5.588 5.295 1.669", "Si 1.214 5.287 1.673", "Si 1.210 0.916 1.698", "Co 2.080 3.046 1.765", "Si -3.177 9.685 1.773", "Si 5.574 0.926 1.780", "Co 6.482 3.057 1.783", "Co -2.300 7.439 1.810", "Co 2.094 7.435 1.814", "Si 1.205 9.670 1.865", "Co -2.307 11.824 1.876", "Co 2.092 11.830 1.907", "Co 4.266 3.984 3.033", "Co -0.109 3.981 3.040", "Si 3.403 6.115 3.095", "Si -0.984 6.110 3.102", "Co 4.272 8.359 3.108", "Co -0.124 8.345 3.117", "Si 3.380 1.744 3.121", "Co 4.279 12.763 3.137", "Si 7.784 1.751 3.142", "Co -0.122 12.761 3.144", "Si -0.995 10.504 3.198", "Si 3.409 10.515 3.211", "Si 2.023 3.930 3.903", "Si 6.410 3.933 3.910", "Si -2.351 8.312 3.963", "Co 5.534 6.168 3.967", "Co 1.152 6.170 3.971", "Si 2.034 8.310 3.972", "Si -2.365 12.699 3.996", "Co 5.531 1.789 4.001", "Co 1.159 1.788 4.002", "Si 2.024 12.701 4.012", "Co -3.224 10.557 4.056", "Co 1.148 10.558 4.063", "Co 3.340 5.250 5.232", "Co -1.033 5.251 5.245", "Si 4.209 3.107 5.285", "Co 3.337 0.871 5.295", "Co 7.734 0.875 5.298", "Si -0.168 3.109 5.303", "Si 4.229 7.500 5.324", "Co 3.346 9.640 5.328", "Co -1.042 9.638 5.329", "Si -0.162 7.494 5.337", "Si -0.171 11.874 5.391", "Si 4.222 11.879 5.393", "Si 5.599 5.293 6.087", "Si 1.197 5.303 6.101", "Co 2.070 3.048 6.156", "Si 5.591 0.911 6.158", "Co 6.469 3.045 6.159", "Si 1.192 0.917 6.174", "Co 2.069 7.463 6.183", "Co -2.303 7.450 6.189", "Si -3.169 9.694 6.199", "Si 1.206 9.697 6.200", "Co 2.084 11.827 6.257", "Co -2.308 11.824 6.266", "Co 4.283 3.978 7.390", "Co -0.116 3.983 7.423", "Si 3.397 6.139 7.433", "Co 4.286 8.374 7.484", "Co -0.110 8.368 7.490", "Co -0.092 12.751 7.515", "Si 3.383 1.736 7.518", "Si -0.986 6.123 7.524", "Co 4.272 12.763 7.532", "Si 7.784 1.746 7.600", "Si 3.406 10.522 7.625", "Si -0.986 10.512 7.629", "Si 1.997 3.923 8.245", "Si 6.445 3.938 8.274", "Co 5.543 6.158 8.282", "Co 1.130 6.195 8.322", "Si 2.034 8.311 8.349", "Co 5.571 1.784 8.353", "Si -2.324 8.291 8.364", "Si -2.384 12.683 8.407", "Si 2.063 12.705 8.418", "Co 1.119 1.824 8.444", "Co 1.160 10.555 8.451", "Co -3.240 10.548 8.493", "Co 3.324 5.227 9.468", "Co 3.334 0.856 9.636", "Si 4.228 3.112 9.647", "Co -1.005 5.194 9.679", "Co 3.375 9.557 9.748", "Si 4.247 7.415 9.748", "Co -0.995 9.557 9.769", "Co 7.740 0.853 9.864", "Si -0.153 11.866 9.951", "Si -0.119 7.406 9.966", "Si 4.234 11.753 10.162", "Si -0.136 3.085 10.175", "Si 5.391 5.196 10.324", "Si 1.255 5.194 10.357", "Co 2.202 3.098 10.466", "Co 6.326 3.138 10.480", "Si 5.462 0.991 10.484", "Co 2.137 7.312 10.494", "Co -2.325 7.223 10.503", "Si 1.236 9.578 10.540", "Si -3.154 9.449 10.553", "Si 1.271 0.941 10.561", "Co 1.997 11.877 10.628", "Co -2.285 11.768 10.631", "Ti 2.907 5.329 12.419", "Ti 4.390 2.685 12.441", "Ti 4.365 8.024 12.452", "Ti -0.034 5.384 12.504", "Ti 2.909 0.085 12.516", "Ti -1.505 8.058 12.529", "Ti -4.392 13.140 12.534", "Ti -0.010 10.629 12.540", "Ti 2.906 10.576 12.563", "Ti 7.308 2.659 12.582", "Ti 1.415 2.679 12.602", "Ti 1.447 8.030 12.622", "Ti 5.895 5.373 12.653", "Ti 1.487 13.159 12.698", "Ti -2.946 10.658 12.708", "N 4.381 4.454 13.626", "N 1.447 4.484 13.660", "N 2.922 1.830 13.672", "N 2.916 7.100 13.678", "N -0.026 7.109 13.681", "N -1.444 4.418 13.683", "N 5.823 7.151 13.698", "N 5.833 1.824 13.724", "N -0.017 12.358 13.726", "N -1.477 9.763 13.739", "N -0.015 1.783 13.739", "N 4.360 9.718 13.758", "N -2.924 12.392 13.774", "N 1.450 9.759 13.776", "N 2.930 12.312 13.791", "Ti 2.934 3.597 14.853", "Ti 1.458 6.206 14.867", "Ti 4.356 6.208 14.871", "Ti 5.827 3.564 14.888", "Ti -1.470 6.213 14.901", "Ti -0.020 3.602 14.922", "Ti 1.457 0.954 14.934", "Ti -0.025 8.851 14.938", "Ti 2.917 8.836 14.940", "Ti -2.937 8.839 14.942", "Ti 4.365 0.962 14.943", "Ti 7.310 0.944 14.957", "Ti -1.444 11.484 14.961", "Ti 1.438 11.453 14.965", "Ti 4.359 11.482 14.993", "N 2.915 5.337 16.125", "N 5.826 5.340 16.143", "N -0.008 5.348 16.144", "N 4.372 2.705 16.148", "N 1.465 2.714 16.153", "N 7.290 2.706 16.157", "N 4.368 7.958 16.173", "N -1.475 7.962 16.181", "N 1.443 7.968 16.183", "N -1.456 13.216 16.200", "N -4.387 13.221 16.202", "N 1.442 13.213 16.213", "N 2.909 10.577 16.214", "N -2.925 10.588 16.220", "N -0.012 10.586 16.226", "Ti 1.443 4.445 17.354", "Ti 4.391 4.442 17.397", "Ti -1.482 4.470 17.401", "Ti 0.007 1.826 17.404", "Ti -0.003 7.083 17.414", "Ti 2.906 7.090 17.416", "Ti 2.916 1.831 17.416", "Ti 5.825 1.817 17.421", "Ti 5.817 7.078 17.423", "Ti -2.931 12.327 17.431", "Ti 4.374 9.708 17.468", "Ti 2.906 12.356 17.472", "Ti -1.467 9.724 17.483", "Ti 1.436 9.717 17.484", "Ti 0.005 12.331 17.506", "N 0.014 3.611 18.566", "N 2.917 3.534 18.581", "N -1.472 6.168 18.585", "N 1.440 6.208 18.599", "N 4.365 6.162 18.616", "N 1.450 0.997 18.618", "N 5.823 3.569 18.634", "N 7.294 0.954 18.637", "N 2.901 8.774 18.662", "N -4.361 11.509 18.673", "N -0.006 8.824 18.674", "N -2.945 8.817 18.679", "N 4.380 0.949 18.683", "N -1.475 11.440 18.699", "N 1.457 11.472 18.734", "Ti 2.895 5.268 19.647", "Ti -1.435 2.768 19.661", "Ti 2.973 10.552 19.706", "Ti -1.472 7.897 19.737", "Ti 2.877 0.099 19.753", "Ti 0.004 0.122 19.779", "Ti -0.015 5.352 19.800", "Ti 5.835 5.296 19.815", "Ti 1.453 2.789 19.820", "Ti 4.337 7.865 19.830", "Ti 4.371 2.693 19.843", "Ti -2.953 10.542 19.849", "Ti 1.444 7.903 19.906", "Ti 1.472 13.241 19.915", "Ti -0.010 10.596 19.942", "Co 3.558 4.154 21.725", "Co -0.924 4.048 21.729", "Si 2.731 1.835 21.796", "Si 2.690 6.474 21.803", "Si -1.687 6.347 21.818", "Co 3.519 8.699 21.856", "Co -0.784 8.612 21.863", "Si 6.923 1.785 21.872", "Co 3.406 12.785 21.879", "Co -0.718 12.825 21.891", "Si -1.666 10.730 22.000", "Si 2.469 10.727 22.034", "Si -3.056 12.839 22.184", "Si 1.313 4.169 22.196", "Si -3.041 8.518 22.393", "Si 5.690 4.057 22.405", "Co 0.435 1.923 22.494", "Co 4.849 6.366 22.590", "Co 0.453 6.366 22.608", "Si 1.326 8.508 22.609", "Co -3.926 10.729 22.677", "Si 1.307 12.811 22.710", "Co 4.795 1.920 22.721", "Co 0.402 10.696 22.890"]}, "notes_on_the_results": {"doubts": ["The superlattice has an electronic state 0.20 eV below the one in which it was relaxed. The works take that state, with no new relaxation.", "For the superlattice our DFT code warned of lost_moment (in PBEsol and RPBE).", "For the parted cell our DFT code warned of lost_moment (in PBEsol and RPBE) and unconfirmed_state (in r²SCAN+rVV10 and PBEsol).", "For the cell that is parted in the wire our DFT code warned of lost_moment (in PBEsol and RPBE) and unconfirmed_state (in r²SCAN, r²SCAN+rVV10 and RPBE)."]}, "run_times": ["search for the interface's forms with the learned potentials PET-MAD-XS and PET-MAD, 3 runs (201 atoms): 1,210 to 1,545 s each on 16 vCPUs (AMD EPYC).", "r²SCAN relaxation of a bulk crystal, in our DFT code, 2 runs (8 atoms): 14 to 19 s each on 8 vCPUs (AMD EPYC).", "r²SCAN relaxation, in our DFT code, 12 runs (199 to 249 atoms): 14 to 67 s each on one H200.", "anneals by molecular dynamics, and relaxations with a learned potential, and not DFT, 2 runs (199 to 201 atoms): 544 to 545 s each on one shared H100.", "search for the second interface's translation with the learned potential PET-MAD (249 atoms): 288 s on 8 vCPUs (AMD EPYC).", "r²SCAN single point, in our DFT code, 5 runs (249 atoms): 262 to 968 s each on one H200.", "r²SCAN+rVV10 relaxation of a bulk crystal, in our DFT code (8 atoms): 23 s on 8 vCPUs (AMD EPYC).", "r²SCAN+rVV10 single point, in our DFT code, 3 runs (249 atoms): 229 to 648 s each on one H200.", "PBEsol relaxation of a bulk crystal, in our DFT code (8 atoms): 20 s on 8 vCPUs (AMD EPYC).", "PBEsol single point, in our DFT code, 3 runs (249 atoms): 39 to 198 s each on one H200.", "RPBE relaxation of a bulk crystal, in our DFT code (8 atoms): 22 s on 8 vCPUs (AMD EPYC).", "RPBE single point, in our DFT code, 3 runs (249 atoms): 46 to 270 s each on one H200."]}